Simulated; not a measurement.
{"formula": "Mg2WB6", "space_group": "P6/mmm", "property": "Bader charges", "method": {"name": "r²SCAN, with Bader's analysis of the density", "program": "our DFT code", "known_error": "In our tests on over 100 crystals, our DFT code's and VASP's mean charges of an element differed by 0.01 e in the median, and by about 0.3 e at most, in perchlorates, where our DFT code's match a calculation with all the electrons."}, "notes": ["A Bader charge is not an oxidation state: in a salt it's usually smaller, and in an alloy it also counts how the atoms share the space.", "Our own script averages the atoms' charges, and gives any maximum of the density on a bond between two like atoms of a non-metal or metalloid to those atoms.", "Electrons between the atoms, as in an electride, count as an atom's unless the density has a maximum there.", "The values leave out spin–orbit coupling."], "structure": {"cell": {"a": 5.294, "c": 3.316}, "sites": [["Mg", "2c", "1/3", "2/3", 0], ["W", "1a", 0, 0, 0], ["B", "6k", 0.3291, 0, 0.5]], "relaxed_in": "r²SCAN", "starting_structure": "a guess, made by putting other elements into another crystal's structure, and relaxing or resizing it with learned potentials"}, "values": {"mean_charges_e": {"Mg": 1.69, "W": 1.1, "B": -0.75}, "mean_basin_volumes_Å3": {"Mg": 4.6, "W": 13.5, "B": 9.6}}, "ground_state": {"method": "r²SCAN", "program": "our DFT code", "energy_above_hull_meV_per_atom": 0, "magnetic_order": "none"}, "run_times": {"this_property": ["Our DFT code, r²SCAN single point with Bader charges (9 atoms, 1,500 k-points): 12 s on 4 vCPUs (AMD EPYC)."]}}